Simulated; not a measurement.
{"formula": "SrSn4(PO4)6", "space_group": "R-3", "property": "infrared spectrum", "method": {"name": "r²SCAN, from the harmonic vibrations at Γ and the Born charges", "program": "dft", "known_error": "In our tests of r²SCAN on 200 measured infrared and Raman lines of 41 crystals, half of the frequencies were within 1.6% and nine in ten within 7%, soft ones worst, but no intensity was compared with a measurement."}, "notes": ["By symmetry, the optical modes are 17Ag + 17Eg, seen in Raman spectra alone; and 17Au + 17Eu, seen in infrared spectra alone.", "Only a few kinds of bond are examined in naming a mode's motion, so it may also stretch others.", "The lines are at their harmonic, transverse frequencies. Stability away from Γ wasn't calculated. Intensities are areas, averaged over directions and for a mole of the formula as it's written. A relative one has the largest as 100, and is null where symmetry forbids the line. Brackets give the direction of the field that is absorbed. Only the main shares of the kinetic energy are given.", "The values leave out spin–orbit coupling.", "The remaining notes are on the crystal's structure and ground state.", "The gap in r²SCAN is typically 20 to 30% too narrow, by our tests."], "values": {"infrared_active_lines": 34, "strongest_line_cm-1": 1090, "its_intensity_km_per_mol": 7943, "total_intensity_km_per_mol": 27719, "highest_polar_longitudinal_frequency_cm-1": 1259, "lines": [{"frequency_cm-1": 50, "symmetry": "Eu (⊥ c)", "relative_intensity": 1, "raman_active": false, "kinetic_energy": "Sr 73%, O 18%"}, {"frequency_cm-1": 84, "symmetry": "Eg", "relative_intensity": null, "raman_active": true, "kinetic_energy": "O 78%, Sn 16%", "motion": "turns PO₄ groups"}, {"frequency_cm-1": 108, "symmetry": "Au (∥ c)", "relative_intensity": 0, "raman_active": false, "kinetic_energy": "O 62%, Sn 19%"}, {"frequency_cm-1": 111, "symmetry": "Ag", "relative_intensity": null, "raman_active": true, "kinetic_energy": "Sn 54%, O 43%"}, {"frequency_cm-1": 116, "symmetry": "Eu (⊥ c)", "relative_intensity": 0, "raman_active": false, "kinetic_energy": "O 64%"}, {"frequency_cm-1": 125, "symmetry": "Eg", "relative_intensity": null, "raman_active": true, "kinetic_energy": "O 54%, Sn 30%, P 16%"}, {"frequency_cm-1": 138, "symmetry": "Eg", "relative_intensity": null, "raman_active": true, "kinetic_energy": "O 50%, Sn 39%"}, {"frequency_cm-1": 156, "symmetry": "Eu (⊥ c)", "relative_intensity": 0, "raman_active": false, "kinetic_energy": "O 46%, Sn 39%"}, {"frequency_cm-1": 158, "symmetry": "Ag", "relative_intensity": null, "raman_active": true, "kinetic_energy": "O 56%, Sn 29%, P 15%"}, {"frequency_cm-1": 167, "symmetry": "Eg", "relative_intensity": null, "raman_active": true, "kinetic_energy": "Sn 47%, O 43%"}, {"frequency_cm-1": 168, "symmetry": "Au (∥ c)", "relative_intensity": 3, "raman_active": false, "kinetic_energy": "O 62%, P 26%", "motion": "shifts PO₄ groups"}, {"frequency_cm-1": 177, "symmetry": "Au (∥ c)", "relative_intensity": 2, "raman_active": false, "kinetic_energy": "Sr 53%, O 41%"}, {"frequency_cm-1": 181, "symmetry": "Ag", "relative_intensity": null, "raman_active": true, "kinetic_energy": "O 44%, Sn 36%, P 20%"}, {"frequency_cm-1": 183, "symmetry": "Eu (⊥ c)", "relative_intensity": 6, "raman_active": false, "kinetic_energy": "O 81%", "motion": "turns PO₄ groups"}, {"frequency_cm-1": 198, "symmetry": "Ag", "relative_intensity": null, "raman_active": true, "kinetic_energy": "O 70%, Sn 23%"}, {"frequency_cm-1": 216, "symmetry": "Au (∥ c)", "relative_intensity": 1, "raman_active": false, "kinetic_energy": "O 68%, Sr 16%", "motion": "turns PO₄ groups"}, {"frequency_cm-1": 216, "symmetry": "Eg", "relative_intensity": null, "raman_active": true, "kinetic_energy": "O 82%, P 17%", "motion": "shifts PO₄ groups"}, {"frequency_cm-1": 224, "symmetry": "Au (∥ c)", "relative_intensity": 4, "raman_active": false, "kinetic_energy": "O 73%, Sn 25%"}, {"frequency_cm-1": 225, "symmetry": "Eu (⊥ c)", "relative_intensity": 11, "raman_active": false, "kinetic_energy": "O 60%, Sn 30%"}, {"frequency_cm-1": 229, "symmetry": "Ag", "relative_intensity": null, "raman_active": true, "kinetic_energy": "O 89%", "motion": "turns PO₄ groups"}, {"frequency_cm-1": 248, "symmetry": "Ag", "relative_intensity": null, "raman_active": true, "kinetic_energy": "O 73%, Sn 18%"}, {"frequency_cm-1": 259, "symmetry": "Eu (⊥ c)", "relative_intensity": 1, "raman_active": false, "kinetic_energy": "O 82%", "motion": "turns PO₄ groups"}, {"frequency_cm-1": 276, "symmetry": "Au (∥ c)", "relative_intensity": 0, "raman_active": false, "kinetic_energy": "O 48%, Sn 42%"}, {"frequency_cm-1": 288, "symmetry": "Eg", "relative_intensity": null, "raman_active": true, "kinetic_energy": "O 80%, Sn 17%", "motion": "turns PO₄ groups"}, {"frequency_cm-1": 296, "symmetry": "Au (∥ c)", "relative_intensity": 0, "raman_active": false, "kinetic_energy": "O 75%, P 20%", "motion": "shifts PO₄ groups"}, {"frequency_cm-1": 299, "symmetry": "Eg", "relative_intensity": null, "raman_active": true, "kinetic_energy": "O 69%, Sn 17%"}, {"frequency_cm-1": 306, "symmetry": "Eu (⊥ c)", "relative_intensity": 3, "raman_active": false, "kinetic_energy": "O 77%, P 15%"}, {"frequency_cm-1": 321, "symmetry": "Ag", "relative_intensity": null, "raman_active": true, "kinetic_energy": "O 67%, Sn 23%"}, {"frequency_cm-1": 349, "symmetry": "Eu (⊥ c)", "relative_intensity": 17, "raman_active": false, "kinetic_energy": "O 67%, Sn 24%"}, {"frequency_cm-1": 368, "symmetry": "Eg", "relative_intensity": null, "raman_active": true, "kinetic_energy": "O 73%, Sn 16%"}, {"frequency_cm-1": 376, "symmetry": "Au (∥ c)", "relative_intensity": 13, "raman_active": false, "kinetic_energy": "O 75%, Sn 17%"}, {"frequency_cm-1": 378, "symmetry": "Ag", "relative_intensity": null, "raman_active": true, "kinetic_energy": "O 81%, P 17%", "motion": "shifts PO₄ groups"}, {"frequency_cm-1": 391, "symmetry": "Eu (⊥ c)", "relative_intensity": 1, "raman_active": false, "kinetic_energy": "O 94%", "motion": "bends PO₄ groups"}, {"frequency_cm-1": 410, "symmetry": "Eg", "relative_intensity": null, "raman_active": true, "kinetic_energy": "O 92%", "motion": "bends PO₄ groups"}, {"frequency_cm-1": 426, "symmetry": "Au (∥ c)", "relative_intensity": 1, "raman_active": false, "kinetic_energy": "O 88%", "motion": "bends PO₄ groups"}, {"frequency_cm-1": 427, "symmetry": "Ag", "relative_intensity": null, "raman_active": true, "kinetic_energy": "O 91%", "motion": "bends PO₄ groups"}, {"frequency_cm-1": 440, "symmetry": "Eu (⊥ c)", "relative_intensity": 1, "raman_active": false, "kinetic_energy": "O 97%", "motion": "bends PO₄ groups"}, {"frequency_cm-1": 449, "symmetry": "Ag", "relative_intensity": null, "raman_active": true, "kinetic_energy": "O 97%", "motion": "bends PO₄ groups"}, {"frequency_cm-1": 455, "symmetry": "Eg", "relative_intensity": null, "raman_active": true, "kinetic_energy": "O 95%", "motion": "bends PO₄ groups"}, {"frequency_cm-1": 459, "symmetry": "Au (∥ c)", "relative_intensity": 0, "raman_active": false, "kinetic_energy": "O 92%", "motion": "bends PO₄ groups"}, {"frequency_cm-1": 541, "symmetry": "Eg", "relative_intensity": null, "raman_active": true, "kinetic_energy": "O 66%, P 32%", "motion": "bends PO₄ groups"}, {"frequency_cm-1": 542, "symmetry": "Eu (⊥ c)", "relative_intensity": 6, "raman_active": false, "kinetic_energy": "O 66%, P 33%", "motion": "bends PO₄ groups"}, {"frequency_cm-1": 561, "symmetry": "Au (∥ c)", "relative_intensity": 0, "raman_active": false, "kinetic_energy": "O 64%, P 33%", "motion": "bends PO₄ groups"}, {"frequency_cm-1": 561, "symmetry": "Ag", "relative_intensity": null, "raman_active": true, "kinetic_energy": "O 66%, P 33%", "motion": "bends PO₄ groups"}, {"frequency_cm-1": 576, "symmetry": "Au (∥ c)", "relative_intensity": 1, "raman_active": false, "kinetic_energy": "O 59%, P 38%", "motion": "bends PO₄ groups"}, {"frequency_cm-1": 581, "symmetry": "Eu (⊥ c)", "relative_intensity": 4, "raman_active": false, "kinetic_energy": "O 62%, P 34%", "motion": "bends PO₄ groups"}, {"frequency_cm-1": 589, "symmetry": "Ag", "relative_intensity": null, "raman_active": true, "kinetic_energy": "O 62%, P 32%", "motion": "bends PO₄ groups"}, {"frequency_cm-1": 596, "symmetry": "Eg", "relative_intensity": null, "raman_active": true, "kinetic_energy": "O 66%, P 29%", "motion": "bends PO₄ groups"}, {"frequency_cm-1": 619, "symmetry": "Au (∥ c)", "relative_intensity": 7, "raman_active": false, "kinetic_energy": "O 64%, P 36%", "motion": "bends PO₄ groups"}, {"frequency_cm-1": 633, "symmetry": "Eg", "relative_intensity": null, "raman_active": true, "kinetic_energy": "O 66%, P 32%", "motion": "bends PO₄ groups"}, {"frequency_cm-1": 647, "symmetry": "Eu (⊥ c)", "relative_intensity": 4, "raman_active": false, "kinetic_energy": "O 67%, P 29%", "motion": "bends PO₄ groups"}, {"frequency_cm-1": 664, "symmetry": "Ag", "relative_intensity": null, "raman_active": true, "kinetic_energy": "O 69%, P 25%", "motion": "bends PO₄ groups"}, {"frequency_cm-1": 973, "symmetry": "Eu (⊥ c)", "relative_intensity": 62, "raman_active": false, "kinetic_energy": "O 63%, P 37%", "motion": "stretches P–O antisymmetrically"}, {"frequency_cm-1": 975, "symmetry": "Eg", "relative_intensity": null, "raman_active": true, "kinetic_energy": "O 63%, P 37%", "motion": "stretches P–O antisymmetrically"}, {"frequency_cm-1": 1009, "symmetry": "Eu (⊥ c)", "relative_intensity": 5, "raman_active": false, "kinetic_energy": "O 84%, P 16%", "motion": "stretches P–O"}, {"frequency_cm-1": 1011, "symmetry": "Eg", "relative_intensity": null, "raman_active": true, "kinetic_energy": "O 81%, P 18%", "motion": "stretches P–O"}, {"frequency_cm-1": 1026, "symmetry": "Ag", "relative_intensity": null, "raman_active": true, "kinetic_energy": "O 82%, P 18%", "motion": "stretches P–O"}, {"frequency_cm-1": 1031, "symmetry": "Au (∥ c)", "relative_intensity": 21, "raman_active": false, "kinetic_energy": "O 87%", "motion": "stretches P–O"}, {"frequency_cm-1": 1047, "symmetry": "Au (∥ c)", "relative_intensity": 36, "raman_active": false, "kinetic_energy": "O 71%, P 29%", "motion": "stretches P–O antisymmetrically"}, {"frequency_cm-1": 1050, "symmetry": "Ag", "relative_intensity": null, "raman_active": true, "kinetic_energy": "O 68%, P 32%", "motion": "stretches P–O antisymmetrically"}, {"frequency_cm-1": 1084, "symmetry": "Eg", "relative_intensity": null, "raman_active": true, "kinetic_energy": "O 79%, P 21%", "motion": "stretches P–O"}, {"frequency_cm-1": 1090, "symmetry": "Eu (⊥ c)", "relative_intensity": 100, "raman_active": false, "kinetic_energy": "O 64%, P 36%", "motion": "stretches P–O antisymmetrically"}, {"frequency_cm-1": 1102, "symmetry": "Eu (⊥ c)", "relative_intensity": 7, "raman_active": false, "kinetic_energy": "O 75%, P 24%", "motion": "stretches P–O antisymmetrically"}, {"frequency_cm-1": 1103, "symmetry": "Eg", "relative_intensity": null, "raman_active": true, "kinetic_energy": "O 63%, P 37%", "motion": "stretches P–O antisymmetrically"}, {"frequency_cm-1": 1116, "symmetry": "Ag", "relative_intensity": null, "raman_active": true, "kinetic_energy": "O 76%, P 24%", "motion": "stretches P–O antisymmetrically"}, {"frequency_cm-1": 1196, "symmetry": "Au (∥ c)", "relative_intensity": 11, "raman_active": false, "kinetic_energy": "O 70%, P 30%", "motion": "stretches P–O antisymmetrically"}, {"frequency_cm-1": 1202, "symmetry": "Au (∥ c)", "relative_intensity": 16, "raman_active": false, "kinetic_energy": "O 66%, P 34%", "motion": "stretches P–O antisymmetrically"}, {"frequency_cm-1": 1220, "symmetry": "Ag", "relative_intensity": null, "raman_active": true, "kinetic_energy": "O 64%, P 36%", "motion": "stretches P–O antisymmetrically"}]}, "structure": {"cell": {"a": 8.338, "c": 23.307}, "sites": [["Sr", "3a", 0, 0, 0], ["Sn", "6c", 0, 0, 0.1481], ["Sn", "6c", 0, 0, 0.3493], ["P", "18f", 0.0011, 0.2901, 0.7488], ["O", "18f", 0.009, 0.8023, 0.194], ["O", "18f", 0.0349, 0.2001, 0.0889], ["O", "18f", 0.0846, 0.2255, 0.3994], ["O", "18f", 0.0895, 0.2326, 0.7007]], "relaxed_in": "r²SCAN", "starting_structure": "a guess, made by putting other elements into another crystal's structure, and relaxing or resizing it with learned potentials"}, "ground_state": {"method": "r²SCAN", "program": "dft", "energy_above_hull_meV_per_atom": 0, "magnetic_order": "none"}, "notes_on_the_results": {"notes": ["The Born charges, as means over directions and each element's atoms, are 2.57 for Sr, 4.39 for Sn, 3.75 for P and −1.78 for O. A line's dipole needn't follow from the mean Born charges, since their principal values run from −3.16 to −0.98 for O."]}, "run_times": {"this_property": ["r²SCAN DFPT Γ-point phonons, permittivity and Born charges with their ground state (35 atoms, 25 k-points, further k-points of its own for the field's response): 1.9 min on 16 vCPUs (Intel Xeon)."]}}